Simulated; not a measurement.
{"property": "ideal shear strength", "host": "PdSi", "host_structure": "MnP-type", "load": "shear on (1 0 1) along [0 1 0]", "series": ["Ideal strengths of MnP-type PdSi", "The ideal strength of MnP-type crystals in shear on (1 0 1) along [0 1 0]"], "definition": "The crystal's (1 0 1) planes, whose normal is z, are sheared evenly towards [0 1 0], which is x, with its atoms and the other five stresses relaxed. The ideal strength is the first peak of the true stress against the engineering strain, along a path that keeps the cell's periodicity and the symmetry that the load leaves. It is an upper bound for a crystal with no defects, and real ones usually fail far below it.", "method": "r²SCAN, PBEsol and RPBE each relaxed the crystal and followed its own path, in VASP 6.6.1 (a patched build), in a cell of 8 atoms with 768 k-points and Methfessel–Paxton smearing of 0.2 eV. All values are from plane waves to 600 eV and the PAW datasets Pd_sv_GW and Si. Stresses were corrected for the basis's Pulay stress. An optimiser of ours relaxed whatever the load's symmetry leaves free, until what was left should change the stress by about 1% or 0.02 GPa, though a point, even the peak, can be some 6% high where the crystal is about to give way. The highest point was then nudged, within that symmetry, and relaxed again more tightly. A fall of under 2% or 0.12 GPa isn't counted as a peak. The peak is the highest calculated point, so its strain can be off by half a step, and its stress can be about 2% low. The runs had no spin, and at the highest stress a start from parallel moments found no lower state. r²SCAN's path was tested near its highest stress, and further back if it was unstable there. The test took the phonons by finite displacements (Phonopy), at Γ alone, and long waves in every direction from the elastic constants under that stress. It misses instabilities at other wavevectors, and any that has healed by that strain. Wavevectors are in the conventional cell's reciprocal vectors. There is no spin–orbit coupling, zero-point motion or temperature.", "known_errors": "On the cases calculated so far, the main method missed its check against published measurements, most of them taken from abstracts or at second hand: a crystal's lowest limit in shear differed from the stress at an indenter's first pop-in by 38% (1.9 GPa) at the median of 22 crystals, and was the higher in 12, and the order was right in 83% of the pairs whose measurements differ by over 30%. In a sample of cases, a finer k-mesh with less smearing moved most peaks by under 1%, but several metals' by up to 7%. Where a curve pauses, the mesh can also decide whether that pause counts as the first peak, and so change the value severalfold. Single points in a second code, our DFT code, on the same structures gave most peak stresses within 2%, and all over 1 GPa within 6%. A metal's first slope is less certain than its peak. ", "peak_stress_GPa": {"r2SCAN": 9.6, "PBEsol": 10.5, "RPBE": 8.41}, "agreement": "The methods span 2.09 GPa, or 22% of their mean size.", "strain_at_the_peak_percent": {"r2SCAN": 14.0, "PBEsol": 15.8, "RPBE": 14.9}, "how_the_path_ends": {"r2SCAN, PBEsol and RPBE": "The stress passes through a smooth peak."}, "earlier_instability": "In r²SCAN no tested phonon or long wave is clearly unstable at a strain of 14.0%, where the stress is 100% of its highest.", "peak_stress_over_modulus_under_this_load_r2SCAN": 0.114, "unstrained_crystal": {"space_group": "Pnma (62)", "conventional_cell_to_which_the_indices_refer": {"r2SCAN": {"a_ang": 5.58, "b_ang": 3.454, "c_ang": 6.128}, "PBEsol": {"a_ang": 5.557, "b_ang": 3.442, "c_ang": 6.084}, "RPBE": {"a_ang": 5.668, "b_ang": 3.467, "c_ang": 6.236}}, "modulus_under_this_load_from_the_elastic_constants_r2SCAN_GPa": 84, "the_same_from_a_parabola_through_the_path's_first_three_points_r2SCAN_GPa": 84, "structure_r2SCAN": {"cell_ang": [[0.0, -3.757, 4.126], [3.454, 0.0, 0.0], [0.0, 4.531, 4.126]], "atoms_ang": ["Pd 0.864 0.856 0.801", "Pd 2.591 1.264 4.903", "Pd 2.591 -0.082 7.451", "Pd 0.864 -0.490 3.349", "Si 0.864 1.933 3.088", "Si 2.591 -0.889 1.636", "Si 2.591 -1.159 5.164", "Si 0.864 1.663 6.616"]}}, "path_r2SCAN": {"columns": ["strain_percent", "stress_GPa", "energy_meV_per_atom", "volume_change_percent", "strain_along_z_percent", "the_Si–Si_bond_that_stretches_most_ang"], "rows": ["0.0 | 0.0 | 0.0 | 0.0 | 0.0 | 2.762", "1.4 | 1.17 | 0.8 | 0.0 | 0.0 | 2.788", "3.5 | 2.9 | 4.7 | 0.1 | 0.1 | 2.829", "7.0 | 5.64 | 18.6 | 0.3 | 0.2 | 2.9", "10.5 | 7.98 | 40.9 | 0.7 | 0.5 | 2.97", "12.2 | 8.9 | 55.3 | 0.9 | 1.1 | 2.99", "14.0 | 9.6 | 71.5 | 1.1 | 1.9 | 2.993", "15.8 | 9.35 | 88.7 | 1.7 | 3.3 | 2.895", "17.5 | 7.83 | 102.3 | 2.4 | 4.3 | 2.79"]}, "tests_of_stability_r2SCAN": {"columns": ["strain_percent", "lowest_phonon", "stiffness_of_the_softest_long_wave_GPa"], "rows": ["14.0 | 1.68 THz at Γ | 7.4"]}, "path_PBEsol_strain_percent_and_stress_GPa": "0.0 0.0; 1.4 1.22; 3.5 3.04; 7.0 5.94; 10.5 8.41; 12.2 9.34; 14.0 10.1; 15.8 10.5; 16.2 10.4; 16.6 9.87; 17.5 9.07", "path_RPBE_strain_percent_and_stress_GPa": "0.0 0.0; 1.4 1.02; 3.5 2.52; 7.0 4.86; 10.5 6.77; 12.2 7.55; 14.0 8.2; 14.9 8.41; 15.8 8.24; 17.5 6.82", "at_the_highest_stress_r2SCAN": {"space_group": "P-1 (2)", "stresses_xx_yy_zz_yz_xz_xy_GPa_tension_positive": [0.0, 0.0, 0.02, -0.01, 9.6, 0.02], "bonds_in_the_cell_with_their_lengths_unstrained_and_here_ang": ["1 Si–Si: 2.76 to 2.99", "2 Pd–Si: 2.59 to 2.79", "1 Pd–Pd: 2.91 to 3.13", "2 Pd–Si: 2.59 to 2.78", "1 Pd–Pd: 2.91 to 3.04", "2 Pd–Si: 2.47 to 2.56", "2 Pd–Si: 2.53 to 2.59", "11 more sets", "2 Pd–Si: 2.47 to 2.39", "4 Pd–Si: 2.59 to 2.48", "1 Si–Si: 2.76 to 2.53"], "structure": {"cell_ang": [[0.591, -3.769, 4.206], [3.369, 0.0, 0.0], [0.561, 4.663, 4.206]], "atoms_ang": ["Pd 0.920 0.912 0.797", "Pd 3.236 1.343 5.037", "Pd 3.601 -0.017 7.615", "Pd 1.286 -0.448 3.375", "Si 1.314 1.978 3.126", "Si 2.845 -0.930 1.628", "Si 3.207 -1.084 5.286", "Si 1.676 1.825 6.784"]}}, "run_times": ["r²SCAN relaxation of the crystal, in VASP (8 atoms): 1,084 s on 32 vCPUs (AMD EPYC).", "r²SCAN relaxations along the path, in VASP, 5 runs (8 atoms): 1,258 to 2,657 s each on 32 vCPUs (AMD EPYC).", "r²SCAN single point at the peak, and a trial of moments, in VASP (8 atoms): 773 s on 32 vCPUs (AMD EPYC).", "r²SCAN phonons and stiffness of the unstrained crystal, in VASP (32 atoms): 8,674 s on 32 vCPUs (AMD EPYC).", "r²SCAN phonons and stiffness of the strained crystal, in VASP (8 atoms): 4,895 s on 32 vCPUs (Intel Xeon).", "PBEsol relaxation of the crystal, in VASP (8 atoms): 204 s on 32 vCPUs (AMD EPYC).", "PBEsol relaxations along the path, in VASP, 3 runs (8 atoms): 1,262 to 1,605 s each on 32 vCPUs (AMD EPYC, Intel Xeon).", "RPBE relaxation of the crystal, in VASP (8 atoms): 256 s on 32 vCPUs (AMD EPYC).", "RPBE relaxations along the path, in VASP, 3 runs (8 atoms): 1,233 to 2,096 s each on 32 vCPUs (AMD EPYC)."]}